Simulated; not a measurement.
{"step": "Si–Si + a free H atom → Si• + H–Si, or a bridge of H", "site": "a vacancy of O", "place": "5.9 Å into the amorphous SiO₂ from interface 1, amorphous La₂O₃ under amorphous SiO₂", "stack": "amorphous La₂O₃ on amorphous SiO₂", "series": ["the reactions of one O vacancy (at O179, a vacancy of O) in a stack of amorphous La₂O₃ on amorphous SiO₂, by the reagent", "the step Si–Si + a free H atom → Si• + H–Si, or a bridge of H, at the O vacancy of amorphous SiO₂ in a stack of amorphous La₂O₃ on amorphous SiO₂, by its depth at interface 1, amorphous La₂O₃ under amorphous SiO₂"], "model": "The clean cell has 195 atoms and is 11.0 × 11.0 Å in the plane. It repeats 13 Å of amorphous La₂O₃ and 13 Å of amorphous SiO₂, with no vacuum. The periodic stack has 13 Å of amorphous La₂O₃ and 13 Å of amorphous SiO₂, with two abrupt interfaces and no hydrogen. Both glasses were melted and quenched together, with walls to keep their cations from mixing, on the learned potential NEP89, and then annealed on the learned potential PET-MAD, while a restraint kept the layers from polarising along the normal. This one was chosen from 8 that r²SCAN relaxed, by their energies, gaps, built-in fields and odd coordinations. r²SCAN aged it by keeping whichever of 280 local disturbances lowered it, and relaxed its atoms and its period at a fixed area. It is one model of many possible local structures.", "method": "Plane-wave PAW DFT, with waves that fade out about a cutoff of 510 eV and end at 561, the one k-point (¼, ¼, ¼) and 0.01 eV of Gaussian smearing. A model of springs sketched routes for this step, with its possible partners and the sides from which they meet. PET-MAD and another learned potential followed those, and proposed 3 routes. The meta-GGA r²SCAN took a single point at each one's top, and relaxed the ends of each, with all atoms free in a fixed lattice.", "no_result": "No barrier could be calculated, as no route that was tried had both two stable ends and a converged band.", "each_route_in_r²SCAN": ["Its start had the H atom bonded to the stack, and not free.", "Its start had the H atom bonded to the stack, and not free.", "Its start had the H atom bonded to the stack, and not free."], "what_one_route's_ends_relaxed_to_in_r²SCAN": {"start": [{"atom": "H196", "bonds_angstrom": {"Si97": 1.465}}, {"atom": "Si97", "bonds_angstrom": {"H196": 1.465, "O163": 1.626, "O90": 1.626, "O147": 1.627}, "bond_angles_degrees": [104.1, 107.3, 107.4, 108.3, 114.6, 115.4]}, {"atom": "Si103", "bonds_angstrom": {"O127": 1.638, "O135": 1.638, "O77": 1.639}, "bond_angles_degrees": [107.8, 109.4, 113.9]}], "end": [{"atom": "H196", "bonds_angstrom": {"Si103": 1.476}}, {"atom": "Si97", "bonds_angstrom": {"O90": 1.636, "O163": 1.639, "O147": 1.644}, "bond_angles_degrees": [103.5, 107.5, 114.9]}, {"atom": "Si103", "bonds_angstrom": {"H196": 1.476, "O135": 1.621, "O77": 1.63, "O127": 1.631}, "bond_angles_degrees": [106.1, 108.9, 109.0, 109.2, 110.9, 112.7]}]}, "run_times": ["r²SCAN relaxation (195 atoms): 94 s on 16 vCPUs (AMD EPYC).", "r²SCAN single point with a search for lower states in the DFT code (195 atoms): 114 s on 16 vCPUs (AMD EPYC).", "sketches of the reaction's routes from a model of springs: 6 s on 2 vCPUs (AMD EPYC).", "searches for saddles and their ends with a learned potential, and not DFT (195 atoms): 26 s on one shared H100.", "r²SCAN single point, 3 runs (195 atoms): 93 to 205 s each on 16 vCPUs (AMD EPYC, Intel Xeon).", "r²SCAN relaxation of a reaction's end in the DFT code, 6 runs (195 atoms): 225 to 2,119 s each on 16 vCPUs (AMD EPYC, AMD EPYC 9755, Intel Xeon).", "search of the reaction's routes with the learned potential PET-MAD (195 atoms): 623 s on 16 vCPUs (AMD EPYC)."]}